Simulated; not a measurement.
{"formula": "Y8Al3Ge9", "space_group": "C2/m", "property": "orbital make-up of the electronic states", "method": {"name": "r²SCAN, with Löwdin's projections of the states", "program": "our DFT code", "known_error": "In our tests on 61 crystals, our DFT code and VASP agreed within 0.05 eV on a centre and 1 point on a share nine times in ten, but another choice of orbitals often changes a share by 10 to 60% of itself, and typically moves a centre by 0.1 eV, or by 0.3 for an early metal's d and 0.7 for a metal's p."}, "notes": ["Our DFT code projects the states on free atoms' orbitals, made orthogonal by Löwdin's method, and our own script averages over energy, so counts and shares are approximate.", "A shell's centre is the mean energy of the middle 80% of its filled states, over all its element's atoms, and its marks are the means around their 10% and 90% points. Its count includes its share of the bonds, so a formally empty shell has one too.", "Energies are from the Fermi level, and states are counted down to −17 eV. A shell may have gaps between its marks, so its centre is a mean and needn't be a level. Weight in a distant band can pull a mark far out, and the centre too.", "Densities of states are of both spins, and are converged to about 5%, except beside narrow peaks and in dips. Those at the Fermi level are averaged over about 0.1 eV, so beside a steep edge they take in its tail.", "The rest of the states lies in shells that aren't named, such as most elements' outer s, or in no orbital, as between the atoms. Most metals' empty p shells aren't projected on, so their neighbours' counts and shares take in part of that weight.", "The d shell of Y is wide enough to take in part of the neighbours' states, so its weight in the filled states and at the Fermi level can be too high."], "values": {"filled_shells": {"Y 4d": {"electrons_per_atom": 2.1, "centre_eV": -2.07, "lower_mark_eV": -7.4, "upper_mark_eV": -0.3}, "Al 3p": {"electrons_per_atom": 2.1, "centre_eV": -3.34, "lower_mark_eV": -9.2, "upper_mark_eV": -0.8}, "Ge 4s": {"electrons_per_atom": 1.3, "centre_eV": -8.57, "lower_mark_eV": -10.6, "upper_mark_eV": -3.6}, "Ge 4p": {"electrons_per_atom": 2.9, "centre_eV": -2.77, "lower_mark_eV": -6.4, "upper_mark_eV": -0.9}}, "states_at_the_fermi_level_per_eV_per_atom": 0.43, "mean_states_per_eV_per_atom_in_ranges_from_the_fermi_level": {"−1.5 to 0 eV": 0.57, "−0.3 to 0 eV": 0.52, "0 to 0.3 eV": 0.3, "0 to 1.5 eV": 0.3}, "shares_at_the_fermi_level_percent": {"Y 4d": 61, "Ge 4p": 22, "Al 3p": 6, "Ge 4s": 3, "the rest": 8}, "states_at_the_fermi_level_per_eV_per_atom_of_its_element": {"Y 4d": 0.66, "Al 3p": 0.17, "Ge 4s": 0.03, "Ge 4p": 0.21}}, "structure": {"cell": {"a": 10.573, "b": 4.077, "c": 20.211, "beta": 100.1}, "sites": [["Y", "4i", 0.043, 0, 0.177], ["Y", "4i", 0.1948, 0, 0.5702], ["Y", "4i", 0.2808, 0, 0.9285], ["Y", "4i", 0.482, 0, 0.3198], ["Al", "2a", 0, 0, 0], ["Al", "4i", 0.2389, 0, 0.753], ["Ge", "2d", 0, 0.5, 0.5], ["Ge", "4i", 0.0894, 0, 0.4231], ["Ge", "4i", 0.1978, 0, 0.3184], ["Ge", "4i", 0.3311, 0, 0.1773], ["Ge", "4i", 0.4328, 0, 0.0703]], "relaxed_in": "r²SCAN", "starting_structure": "a guess, made by putting other elements into another crystal's structure, and relaxing or resizing it with learned potentials"}, "ground_state": {"method": "r²SCAN", "program": "our DFT code", "energy_above_hull_meV_per_atom": 12, "magnetic_order": "none"}, "notes_on_the_results": {"notes": ["Within 1.5 eV of the Fermi level the density of states, per eV and atom and averaged over about 0.1 eV, is highest (0.83) at the lower end of that range. Within 1.5 eV of the Fermi level it is lowest (0.22) at +0.30 eV."]}, "run_times": {"this_property": ["Our DFT code, r²SCAN single point with density of states (20 atoms, 10×10×10 k-mesh, 17×17×17 k-mesh for the density of states): 8.5 min on 16 vCPUs (AMD EPYC)."]}}